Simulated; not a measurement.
{"material": "R-3m Bi₂Te₃(0001) on Pna2₁ ZnGeN₂(010)", "family": "junctions of semiconductors and insulators", "design": {"substrate": "ZnGeN2", "film": "Bi2Te3", "fit": 1}, "method": "One abrupt interface between two stoichiometric slabs in vacuum, at 0 K, with the film strained to the substrate. Indices are on the axes of each space group's standard setting. Each crystal was relaxed beforehand in r²SCAN+rVV10 in VASP. The learned potential PET-MAD ranked its faces and endings, and with D3 chose the arrangement, and but for magnetic metals and some other magnets set the film's thinning and inner displacements and each slab's far face, which DFT holds as they are. r²SCAN+rVV10 in our DFT code (PAW, 480 eV, dipole correction) relaxed up to 6 Å on each side of the interface, and the same atoms of each slab alone, for up to three pairs of endings. The values are those of the pair with the highest work of separation less the cost of its two cuts, which is the potential's less what the bare slabs gain in DFT. Band edges are those of the unstrained bulk crystals in HSE06, plus any spin–orbit shift, lined up by the atoms' potentials in each slab's middle, and followed to the interface along any field there. The spin–orbit shifts of Bi₂Te₃ are HSE06's own, on that build. They're how far the whole zone's edges move, against the mean potential, when the coupling is turned on. The spin–orbit shifts of ZnGeN₂ are from r²SCAN in VASP.", "check_against_measurements": {"summary": "The valence offsets were compared with published measurements on 103 pairs, whatever face was measured, and the conduction offsets on 40, many of them derived from measured gaps. They were 0.91 and 0.93 eV off (root mean square). Half of the valence offsets were within 0.38 eV, but 19 missed by over 1 eV, and the worst by 3.9 eV. Sorted afterwards, those with a face that is said to be made neutral by a partly filled plane, or with a warning of a field, did no better than predicting no change, and those with a gap of over 6 eV were about 1.2 eV off. The work and the dipole are unchecked. About a fifth of the library was added after this comparison: most of its magnets, ordered alloys and semimetals, every crystal of over 24 atoms, and those with Pr, Nd or a noble gas.", "properties": {"valence offset": {"bar": "missed, with a mean error in a change of 0.92 eV, against a bar of 0.35 and 1.76 for predicting no change", "least_change_taken_as_resolved": "0.95 eV"}, "conduction offset": {"bar": "missed, with a mean error in a change of 0.70 eV, against a bar of 0.35 and 1.42 for predicting no change", "least_change_taken_as_resolved": "0.95 eV"}}}, "known_limit": "Our DFT code often warns that a k-mesh, which is shifted off Γ, lacks the crystal's symmetry. For 107 bulk crystals with that warning, the HSE06 gaps were within 0.1 eV of VASP's. Its effect on the slabs is untested.", "warnings": ["Nothing tests how far the two crystals would react in time, or whether this interface could be grown. Other faces, endings or oxygen contents can give very different values."], "caution": "Some of these results are doubtful; see the notes after them.", "substrate": {"formula": "ZnGeN2", "space_group": "Pna2_1", "lattice_lengths_A": [5.439, 6.42, 5.182], "face": "(010)", "cells_in_the_ending": 1, "outer_planes_before_relaxing": "ZnGeN₂, ZnGeN₂ at 1.7 Å", "on_the_relaxed_bare_face": "each element's outermost atom lies at a depth of 0.0 Å for N, 0.3 Å for Zn and 0.4 Å for Ge", "hse06_gap_eV": 3.26, "r2scan_rvv10_gap_without_spin_orbit_coupling_eV": 2.27, "spin_orbit_coupling_included": true, "bare_ionisation_energy_eV": 6.96, "bare_electron_affinity_eV": 3.7}, "film": {"formula": "Bi2Te3", "space_group": "R-3m", "lattice_lengths_A": [4.393, 4.393, 31.582], "face": "(0001)", "cells_in_the_ending": 1, "outer_planes_before_relaxing": "Te, Bi at 1.7 Å", "on_the_relaxed_bare_face": "each element's outermost atom lies at a depth of 0.0 Å for Te and 1.7 Å for Bi", "note": "The lattice lengths are the unstrained crystal's, and the bare levels the strained film's.", "hse06_gap_eV": 0.08, "r2scan_rvv10_gap_without_spin_orbit_coupling_eV": 0.72, "spin_orbit_coupling_included": true, "bare_ionisation_energy_eV": 5.34, "bare_electron_affinity_eV": 5.26}, "fit": "5 cells of Bi₂Te₃(0001) on 3 of ZnGeN₂(010), with [10-10] along [101], in 84.6 Å² and 219 atoms; the film is strained by +3.8% and −2.5% in the plane and −0.6% along its normal", "values": {"valence_offset_eV": 0.91, "conduction_offset_eV": -2.27, "work_of_separation_J_per_m2": 0.42, "shortest_distance_across_A": 2.83, "interface_dipole_eV": -0.71, "alignment": "straddling (type I), with the lower conduction edge in Bi₂Te₃ and the higher valence edge in Bi₂Te₃"}, "standard_errors": {}, "definitions": {"valence_offset_eV": "The film's valence edge less the substrate's.", "conduction_offset_eV": "The film's conduction edge less the substrate's.", "work_of_separation_J_per_m2": "The energy to part the interface into two relaxed slabs, with the film still strained.", "shortest_distance_across_A": "The shortest distance between an atom of the substrate and one of the film.", "interface_dipole_eV": "How far joining raises the film's levels against the substrate's, from where a common vacuum level puts them."}, "search": ["the learned potential PET-MAD, with D3's dispersion, relaxed 32 placings of 2 pairs of endings, and has a work of separation of 0.42 J/m² for this one", "ZnGeN₂ ends, before relaxing and in one cell of its face, in ZnGeN₂, ZnGeN₂ at 1.7 Å", "Bi₂Te₃ ends, before relaxing and in one cell of its face, in Te, Bi at 1.7 Å"], "other_endings": ["in the same DFT with ZnGeN₂ ending in another arrangement of the same planes, which ranks 0.04 J/m² behind: valence offset +0.84 eV, conduction offset −2.34 eV, dipole −0.74 eV and work of separation 0.43 J/m², with a bare ionisation energy of 6.92 eV for ZnGeN₂ and Te–Zn nearest across (its joined cell's furthest atom, of Ge, moved 0.38 Å)"], "bonding": "shortest distance across 2.83 Å (Te–Zn, the film's atom first); contacts within 1.17 times their covalent radii and 0.7 Å of both atoms' shortest: Te–Zn 1.2 per nm² at 2.83 Å, Te–Ge 1.2 per nm² at 3.00 Å", "structure": {"cell_A": [[5.182, 5.439, 0.0], [-10.364, 5.439, 0.0], [0.0, 0.0, 64.0]], "symbols": "N Ge Zn N N Zn Ge N N Ge Zn N N Zn Ge N N Ge Zn N N Zn Ge N N Ge Zn N N Zn Ge N N Ge Zn N N Zn Ge N N Ge Zn N N Zn Ge N N Ge Zn N N Zn Ge N N Ge Zn N N Zn Ge N N Ge Zn N N Zn Ge N N Ge Zn N N Zn Ge N N Ge Zn N N Zn Ge N N Ge Zn N N Zn Ge N N Ge Zn N N Zn Ge N N Ge Zn N N Zn Ge N N Ge Zn N N Zn Ge N N Ge Zn N N Zn Ge N N Ge Zn N N Zn Ge N N Ge Zn N N Zn Ge N Te Bi Te Bi Te Te Bi Te Bi Te Te Bi Te Bi Te Te Bi Te Bi Te Te Bi Te Bi Te Te Bi Te Bi Te Te Bi Te Bi Te Te Bi Te Bi Te Te Bi Te Bi Te Te Bi Te Bi Te Te Bi Te Bi Te Te Bi Te Bi Te Te Bi Te Bi Te Te Bi Te Bi Te Te Bi Te Bi Te", "substrate_atoms": 144, "positions_from_the_learned_potential_A": [[-2.02, 7.71, 7.61], [-2.68, 6.15, 8.06], [-5.33, 7.59, 7.92], [-4.43, 5.84, 7.89], [-7.03, 5.06, 9.26], [-2.6, 8.65, 9.31], [-5.17, 5.02, 9.36], [-4.63, 8.69, 9.47], [-4.63, 5.97, 10.89], [-0.01, 7.75, 10.98], [-2.59, 5.9, 11.02], [-1.87, 7.81, 11.06], [-4.45, 8.52, 12.49], [-5.18, 10.43, 12.58], [-2.59, 8.58, 12.58], [-7.21, 4.91, 12.68], [-2.03, 7.63, 14.09], [-2.59, 5.86, 14.19], [-5.18, 7.71, 14.19], [-4.45, 5.8, 14.28], [-7.04, 5.08, 15.7], [-2.59, 8.61, 15.79], [-5.18, 5.02, 15.79], [-4.62, 8.69, 15.89], [-4.62, 5.97, 17.3], [-0.0, 7.74, 17.4], [-2.59, 5.89, 17.4], [-1.86, 7.8, 17.49], [-4.45, 8.52, 18.91], [-5.18, 10.43, 19.0], [-2.59, 8.58, 19.0], [-7.21, 4.91, 19.1], [-2.03, 7.63, 20.51], [-2.59, 5.86, 20.61], [-5.18, 7.7, 20.61], [-4.45, 5.81, 20.7], [-7.05, 5.09, 22.12], [-2.59, 8.62, 22.16], [-5.19, 5.02, 22.21], [-4.63, 8.69, 22.29], [-4.63, 5.97, 23.72], [0.03, 7.75, 23.82], [-2.61, 5.9, 23.86], [-1.83, 7.75, 23.88], [-4.41, 8.55, 25.26], [-5.28, 10.34, 25.34], [-2.66, 8.84, 25.08], [-7.18, 4.95, 25.51], [-7.2, 7.71, 7.61], [-7.87, 6.15, 8.06], [-0.15, 2.15, 7.92], [-9.61, 5.84, 7.89], [3.33, 5.06, 9.26], [2.58, 3.21, 9.31], [-5.17, 10.46, 9.36], [0.55, 3.25, 9.47], [-9.81, 5.97, 10.89], [-5.19, 7.75, 10.98], [-7.77, 5.9, 11.02], [-7.05, 7.81, 11.06], [0.73, 3.08, 12.49], [0.0, 4.99, 12.58], [2.59, 3.14, 12.58], [3.15, 4.91, 12.68], [-7.21, 7.63, 14.09], [-7.77, 5.86, 14.19], [0.0, 2.27, 14.19], [-9.63, 5.8, 14.28], [3.32, 5.08, 15.7], [2.6, 3.17, 15.79], [-5.18, 10.46, 15.79], [0.56, 3.25, 15.89], [-9.8, 5.97, 17.3], [-5.18, 7.74, 17.4], [-7.77, 5.89, 17.4], [-7.04, 7.8, 17.49], [0.73, 3.08, 18.91], [0.0, 4.99, 19.0], [2.59, 3.14, 19.0], [3.15, 4.91, 19.1], [-7.21, 7.63, 20.51], [-7.77, 5.86, 20.61], [0.0, 2.27, 20.61], [-9.63, 5.8, 20.7], [3.32, 5.09, 22.12], [2.59, 3.19, 22.18], [-5.18, 10.47, 22.21], [0.56, 3.25, 22.29], [-9.8, 5.98, 23.73], [-5.18, 7.73, 23.81], [-7.78, 5.94, 23.87], [-7.04, 7.8, 23.94], [0.74, 3.17, 25.27], [-0.16, 4.92, 25.28], [2.52, 3.42, 25.21], [3.19, 5.03, 25.5], [-2.02, 2.27, 7.61], [2.5, 6.15, 8.06], [-0.15, 7.59, 7.92], [0.75, 5.84, 7.89], [-1.85, 5.06, 9.26], [-2.6, 3.21, 9.31], [0.01, 5.02, 9.36], [-4.63, 3.25, 9.47], [0.55, 5.97, 10.89], [-0.01, 2.31, 10.98], [2.59, 5.9, 11.02], [-1.87, 2.37, 11.06], [-4.45, 3.08, 12.49], [-5.18, 4.99, 12.58], [-2.59, 3.14, 12.58], [-2.03, 4.91, 12.68], [-2.03, 2.19, 14.09], [2.59, 5.86, 14.19], [0.0, 7.71, 14.19], [0.73, 5.8, 14.28], [-1.86, 5.08, 15.7], [-2.59, 3.17, 15.79], [-0.0, 5.02, 15.79], [-4.62, 3.25, 15.89], [0.56, 5.97, 17.3], [-0.0, 2.3, 17.4], [2.6, 5.89, 17.4], [-1.86, 2.36, 17.49], [-4.45, 3.08, 18.91], [-5.18, 4.99, 19.0], [-2.59, 3.14, 19.0], [-2.03, 4.91, 19.1], [-2.03, 2.19, 20.51], [2.59, 5.86, 20.61], [0.0, 7.71, 20.61], [0.73, 5.81, 20.69], [-1.86, 5.08, 22.12], [-2.59, 3.18, 22.19], [-0.0, 5.03, 22.2], [-4.62, 3.25, 22.29], [0.57, 5.98, 23.71], [0.01, 2.31, 23.82], [2.59, 5.94, 23.85], [-1.85, 2.36, 23.92], [-4.43, 3.11, 25.29], [-5.25, 4.92, 25.37], [-2.64, 3.34, 25.28], [-2.05, 4.99, 25.53], [1.68, 6.27, 56.39], [-4.19, 3.32, 54.7], [-1.77, 2.52, 52.64], [1.7, 6.07, 50.62], [-4.17, 3.13, 48.92], [-1.78, 2.53, 45.92], [-2.46, 5.04, 44.21], [-4.18, 3.19, 42.18], [-1.76, 2.44, 40.16], [-2.45, 4.94, 38.46], [-4.2, 3.26, 35.45], [-1.77, 2.5, 33.74], [1.63, 6.04, 31.72], [-4.16, 3.0, 29.58], [-1.76, 2.23, 27.87], [-6.61, 4.09, 56.39], [-7.3, 6.58, 54.7], [-4.88, 5.78, 52.64], [-6.59, 3.89, 50.62], [-7.28, 6.39, 48.92], [-4.89, 5.79, 45.92], [-5.57, 8.3, 44.21], [-7.29, 6.45, 42.18], [-4.86, 5.71, 40.16], [-5.56, 8.21, 38.46], [-7.31, 6.52, 35.45], [-4.88, 5.76, 33.74], [-6.55, 3.8, 31.76], [-7.28, 6.26, 29.79], [-4.84, 5.6, 28.05], [-2.47, 5.18, 56.39], [-3.15, 7.67, 54.7], [-0.73, 6.87, 52.64], [-2.45, 4.98, 50.62], [-3.14, 7.48, 48.92], [-0.74, 6.88, 45.92], [-6.61, 3.95, 44.21], [-3.14, 7.54, 42.18], [-0.72, 6.79, 40.16], [-6.59, 3.86, 38.46], [-3.16, 7.61, 35.45], [-0.73, 6.85, 33.74], [-2.44, 4.99, 31.67], [-3.09, 7.42, 29.68], [-0.7, 6.68, 27.87], [0.64, 1.92, 56.39], [-0.04, 4.4, 54.7], [2.38, 3.61, 52.64], [0.66, 1.72, 50.62], [-0.03, 4.22, 48.92], [2.37, 3.62, 45.92], [1.68, 6.12, 44.21], [-0.03, 4.28, 42.18], [2.39, 3.53, 40.16], [1.7, 6.03, 38.46], [-0.05, 4.34, 35.45], [2.37, 3.59, 33.74], [0.63, 1.72, 31.7], [-0.11, 4.18, 29.59], [2.48, 3.22, 28.14], [-5.58, 8.44, 56.39], [4.1, 5.49, 54.7], [-3.84, 10.13, 52.64], [-5.56, 8.24, 50.62], [4.12, 5.31, 48.92], [-3.85, 10.14, 45.92], [0.65, 1.77, 44.21], [4.11, 5.37, 42.18], [-3.83, 10.06, 40.16], [0.66, 1.68, 38.46], [4.1, 5.43, 35.45], [-3.84, 10.11, 33.74], [-5.52, 8.24, 31.71], [4.12, 5.18, 29.76], [-3.88, 10.04, 28.08]], "relaxed_positions_A": [[-2.02, 7.71, 7.61], [-2.68, 6.15, 8.06], [-5.33, 7.59, 7.92], [-4.43, 5.84, 7.89], [-7.03, 5.06, 9.26], [-2.6, 8.65, 9.31], [-5.17, 5.02, 9.36], [-4.63, 8.69, 9.47], [-4.63, 5.97, 10.89], [-0.01, 7.75, 10.98], [-2.59, 5.9, 11.02], [-1.87, 7.81, 11.06], [-4.45, 8.52, 12.49], [-5.18, 10.43, 12.58], [-2.59, 8.58, 12.58], [-7.21, 4.91, 12.68], [-2.03, 7.63, 14.09], [-2.59, 5.86, 14.19], [-5.18, 7.71, 14.19], [-4.45, 5.8, 14.28], [-7.04, 5.08, 15.7], [-2.59, 8.61, 15.79], [-5.18, 5.02, 15.79], [-4.62, 8.69, 15.89], [-4.62, 5.97, 17.3], [-0.0, 7.74, 17.4], [-2.59, 5.89, 17.4], [-1.86, 7.8, 17.49], [-4.45, 8.52, 18.91], [-5.18, 10.43, 19.0], [-2.59, 8.58, 19.0], [-7.21, 4.91, 19.1], [-2.03, 7.63, 20.51], [-2.59, 5.86, 20.61], [-5.18, 7.7, 20.6], [-4.45, 5.8, 20.7], [-7.05, 5.08, 22.12], [-2.6, 8.62, 22.16], [-5.19, 5.02, 22.21], [-4.63, 8.69, 22.29], [-4.63, 5.97, 23.72], [0.03, 7.74, 23.82], [-2.61, 5.9, 23.87], [-1.84, 7.76, 23.88], [-4.42, 8.55, 25.27], [-5.29, 10.34, 25.31], [-2.67, 8.84, 25.1], [-7.19, 4.96, 25.53], [-7.2, 7.71, 7.61], [-7.87, 6.15, 8.06], [-0.15, 2.15, 7.92], [-9.61, 5.84, 7.89], [3.33, 5.06, 9.26], [2.58, 3.21, 9.31], [-5.17, 10.46, 9.36], [0.55, 3.25, 9.47], [-9.81, 5.97, 10.89], [-5.19, 7.75, 10.98], [-7.77, 5.9, 11.02], [-7.05, 7.81, 11.06], [0.73, 3.08, 12.49], [0.0, 4.99, 12.58], [2.59, 3.14, 12.58], [3.15, 4.91, 12.68], [-7.21, 7.63, 14.09], [-7.77, 5.86, 14.19], [0.0, 2.27, 14.19], [-9.63, 5.8, 14.28], [3.32, 5.08, 15.7], [2.6, 3.17, 15.79], [-5.18, 10.46, 15.79], [0.56, 3.25, 15.89], [-9.8, 5.97, 17.3], [-5.18, 7.74, 17.4], [-7.77, 5.89, 17.4], [-7.04, 7.8, 17.49], [0.73, 3.08, 18.91], [0.0, 4.99, 19.0], [2.59, 3.14, 19.0], [3.15, 4.91, 19.1], [-7.21, 7.63, 20.51], [-7.77, 5.86, 20.61], [0.0, 2.26, 20.6], [-9.63, 5.8, 20.7], [3.32, 5.08, 22.12], [2.59, 3.18, 22.18], [-5.18, 10.47, 22.21], [0.56, 3.25, 22.29], [-9.8, 5.98, 23.72], [-5.18, 7.73, 23.82], [-7.78, 5.94, 23.88], [-7.04, 7.79, 23.94], [0.74, 3.16, 25.27], [-0.15, 4.93, 25.28], [2.51, 3.43, 25.19], [3.18, 5.04, 25.52], [-2.02, 2.27, 7.61], [2.5, 6.15, 8.06], [-0.15, 7.59, 7.92], [0.75, 5.84, 7.89], [-1.85, 5.06, 9.26], [-2.6, 3.21, 9.31], [0.01, 5.02, 9.36], [-4.63, 3.25, 9.47], [0.55, 5.97, 10.89], [-0.01, 2.31, 10.98], [2.59, 5.9, 11.02], [-1.87, 2.37, 11.06], [-4.45, 3.08, 12.49], [-5.18, 4.99, 12.58], [-2.59, 3.14, 12.58], [-2.03, 4.91, 12.68], [-2.03, 2.19, 14.09], [2.59, 5.86, 14.19], [0.0, 7.71, 14.19], [0.73, 5.8, 14.28], [-1.86, 5.08, 15.7], [-2.59, 3.17, 15.79], [-0.0, 5.02, 15.79], [-4.62, 3.25, 15.89], [0.56, 5.97, 17.3], [-0.0, 2.3, 17.4], [2.6, 5.89, 17.4], [-1.86, 2.36, 17.49], [-4.45, 3.08, 18.91], [-5.18, 4.99, 19.0], [-2.59, 3.14, 19.0], [-2.03, 4.91, 19.1], [-2.03, 2.19, 20.51], [2.59, 5.86, 20.61], [0.0, 7.71, 20.61], [0.73, 5.8, 20.69], [-1.86, 5.08, 22.12], [-2.59, 3.18, 22.19], [-0.0, 5.02, 22.2], [-4.62, 3.25, 22.29], [0.57, 5.98, 23.71], [0.01, 2.31, 23.82], [2.59, 5.94, 23.85], [-1.85, 2.36, 23.92], [-4.43, 3.11, 25.29], [-5.27, 4.92, 25.36], [-2.66, 3.36, 25.25], [-2.05, 4.99, 25.56], [1.71, 6.29, 56.45], [-4.16, 3.34, 54.76], [-1.73, 2.54, 52.7], [1.73, 6.09, 50.68], [-4.14, 3.15, 48.98], [-1.74, 2.55, 45.97], [-2.43, 5.06, 44.27], [-4.15, 3.21, 42.24], [-1.72, 2.46, 40.22], [-2.41, 4.97, 38.51], [-4.16, 3.28, 35.51], [-1.74, 2.52, 33.8], [1.66, 6.06, 31.77], [-4.15, 3.03, 29.64], [-1.74, 2.24, 27.96], [-6.58, 4.11, 56.45], [-7.27, 6.6, 54.76], [-4.84, 5.81, 52.7], [-6.56, 3.91, 50.68], [-7.25, 6.42, 48.98], [-4.85, 5.82, 45.97], [-5.54, 8.32, 44.27], [-7.25, 6.48, 42.24], [-4.83, 5.73, 40.22], [-5.52, 8.23, 38.51], [-7.27, 6.54, 35.51], [-4.85, 5.79, 33.8], [-6.53, 3.82, 31.8], [-7.26, 6.3, 29.83], [-4.83, 5.61, 28.06], [-2.43, 5.2, 56.45], [-3.12, 7.69, 54.76], [-0.7, 6.89, 52.7], [-2.41, 5.0, 50.68], [-3.1, 7.5, 48.98], [-0.71, 6.9, 45.97], [-6.57, 3.97, 44.27], [-3.11, 7.57, 42.24], [-0.69, 6.82, 40.22], [-6.56, 3.88, 38.51], [-3.13, 7.63, 35.51], [-0.7, 6.87, 33.8], [-2.43, 4.98, 31.73], [-3.08, 7.44, 29.74], [-0.69, 6.67, 27.93], [0.67, 1.94, 56.45], [-0.01, 4.43, 54.76], [2.41, 3.63, 52.7], [0.7, 1.74, 50.68], [0.0, 4.24, 48.98], [2.4, 3.64, 45.97], [1.72, 6.15, 44.27], [-0.0, 4.3, 42.24], [2.42, 3.55, 40.22], [1.73, 6.05, 38.51], [-0.02, 4.37, 35.51], [2.41, 3.61, 33.8], [0.67, 1.73, 31.78], [-0.09, 4.19, 29.68], [2.47, 3.27, 28.19], [-5.54, 8.47, 56.45], [4.13, 5.51, 54.76], [-3.8, 10.16, 52.7], [-5.52, 8.27, 50.68], [4.15, 5.33, 48.98], [-3.82, 10.17, 45.97], [0.68, 1.8, 44.27], [4.15, 5.39, 42.24], [-3.79, 10.08, 40.22], [0.7, 1.7, 38.51], [4.13, 5.45, 35.51], [-3.81, 10.14, 33.8], [-5.49, 8.25, 31.78], [4.15, 5.21, 29.82], [-3.85, 10.04, 28.11]], "largest_force_eV_per_A": 0.027}, "notes_on_the_results": {"warnings": ["Spin–orbit coupling may close or invert Bi₂Te₃'s gap, so its edges may be out by a few tenths of an eV.", "The comparison with measurements had no search of the whole zone, and took every spin–orbit shift from r²SCAN, so it doesn't test how the edges of Bi₂Te₃ are found here."]}, "run_times": ["structure search with the learned potential PET-MAD and D3 (219 atoms): 338 s on 16 vCPUs (Intel Xeon).", "r²SCAN+rVV10 potentials and edges of a bulk crystal in our DFT code, 2 runs (5 to 16 atoms): 7 to 10 s each on 16 vCPUs (AMD EPYC).", "HSE06 band edges of a bulk crystal in our DFT code, 2 runs (5 to 16 atoms): 10 to 16 s each on 16 vCPUs (AMD EPYC).", "r²SCAN+rVV10 relaxation of a slab in our DFT code, 5 runs (75 to 219 atoms): 80 to 921 s each on 16 vCPUs (AMD EPYC, Intel Xeon).", "r²SCAN+rVV10 single point of a slab in our DFT code, 2 runs (219 atoms): 241 to 320 s each on 60 vCPUs (AMD EPYC, Intel Xeon).", "r²SCAN+rVV10 single point of a slab in our DFT code, 3 runs (75 to 144 atoms): 112 to 174 s each on 16 vCPUs (Intel Xeon).", "HSE06 band edges of ZnGeN₂, at listed points and over the zone, in our DFT code (16 atoms): 12 s on 16 vCPUs (Intel Xeon).", "HSE06 band edges of Bi₂Te₃, at listed points and over the zone, in our DFT code (5 atoms): 14 s on 16 vCPUs (AMD EPYC).", "HSE06 band edges of Bi₂Te₃ over the zone, without and with spin–orbit coupling, each started from r²SCAN, in our DFT code (5 atoms): 174 s on 16 vCPUs (Intel Xeon)."]}